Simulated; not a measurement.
{"property": "wetting of a surface by a metal: the energies of its first pseudomorphic layers", "metal": "Ag", "substrate": "Re(0001)", "series": ["Whole layers on Re(0001), by the metal", "Whole layers of Ag, by the substrate"], "slab": "The slab was cut from the bulk crystal, and its lowest 2 atoms are held. Its cell has 8 atoms.", "method": "Plane-wave PAW DFT, with a dipole correction, a 17×17 k-mesh and 0.15 eV of Gaussian smearing, from which the energies are extrapolated to none. r²SCAN+rVV10 (cutoff 450 eV) chose the structures. PBEsol (420 eV), rev-vdW-DF2 (420 eV) and RPBE (420 eV) relaxed those again wherever they give a value, with no wider search. Each of these has its own lattice constant, with r²SCAN+rVV10's c/a. In the DFT code each final energy had a search for lower electronic states with collinear spins, which doesn't try every magnetic order. There is no spin–orbit, zero-point or thermal term, and no vibrations were calculated. The free atom is in each method's lowest state, which needn't be the real atom's.", "search": "Each layer has one atom in the face's smallest cell. It was relaxed from each deep hollow of the best stack so far. Each method then relaxed the best again from a shifted start with no symmetry, while the other places may be saddles. The buried layer began as the first, with its atom and the substrate's top one swapped. The face's smallest cell allows nothing with a longer period, such as a slightly denser or looser layer, a dislocation, a ripple, or an alloy or antiferromagnetic order within a layer, any of which could lie lower. The clean face is unreconstructed too, which favours wetting where the real one reconstructs.", "definitions": "A layer's energy is the best stack's with it less the best without it, for each atom, over the unstrained bulk metal. If the first is negative, a whole layer is lower than large islands on this bare surface, so the metal wets it in equilibrium. If it's positive, this pseudomorphic layer alone doesn't wet.", "known_errors": "This method missed our own mark against measurements. In r²SCAN+rVV10 the first layer's sign gave the observed growth in 29 of 35 pairs, and wrongly said 'wets' in 1 and 'does not wet' in 5, while guessing that metals alone are wetted gets 29. Most of the latter misses are cobalt's. Real growth needn't be in equilibrium, and no nitride or carbide was among those pairs. On twelve of their own faces, metals' layers, which should be zero, were within 0.04 eV of it (about 1% of their cohesive energies). The smallest cell can hold a layer that isn't stable. Growing a stack layer by layer can miss a lower one. ", "layers'_energies_over_the_bulk_metal_eV": {"layer 1": {"r²SCAN+rVV10": -0.22, "PBEsol": -0.28, "rev-vdW-DF2": -0.27, "RPBE": -0.21}, "layer 2": {"r²SCAN+rVV10": -0.01, "PBEsol": -0.01, "rev-vdW-DF2": 0.0, "RPBE": 0.05}, "layer 3": {"r²SCAN+rVV10": 0.02, "PBEsol": 0.01, "rev-vdW-DF2": 0.03, "RPBE": 0.06}}, "agreement_on_the_sign": {"layer 1": "all 4 methods agree", "layer 2": "too close to tell, as a value is within 0.04 eV of zero", "layer 3": "too close to tell, as a value is within 0.04 eV of zero"}, "first_layer's_change_of_the_surface_energy_J_per_m2": {"r²SCAN+rVV10": -0.53, "PBEsol": -0.67, "rev-vdW-DF2": -0.64, "RPBE": -0.49}, "first_layer's_binding_against_free_atoms_eV": {"r²SCAN+rVV10": 3.39, "PBEsol": 3.36, "rev-vdW-DF2": 3.03, "RPBE": 2.22}, "first_layer_buried_under_the_substrate's_top_layer_over_lying_on_it_eV": {"r²SCAN+rVV10": 1.7, "PBEsol": 1.65, "rev-vdW-DF2": 1.65, "RPBE": 1.67}, "free_atom's_unpaired_electrons": {"r²SCAN+rVV10": 1.0, "PBEsol": 1.0, "rev-vdW-DF2": 1.0, "RPBE": 1.0}, "bulk_metal_cohesive_energy_eV": {"r²SCAN+rVV10": 3.17, "PBEsol": 3.09, "rev-vdW-DF2": 2.77, "RPBE": 2.02}, "in_r²SCAN+rVV10": {"surface_cell_ang": [[2.752, 0.0], [1.376, 2.383]], "bulk_metal": "fcc, with a = 4.077 Å", "principal_strains_of_the_layers_percent": {"against its own fcc (111)": [-4.6, -4.6]}, "clean_slab": {"work_function_eV": 5.07}, "with 1 layer": {"neighbours_beneath_from_the_first_layer_up": ["3 Re at 2.94 Å, and straight above Re at a depth of 4.58 Å"], "top_layer's_other_places_over_this_one_eV": {"1 Re at 2.95 Å and 2 Re at 2.96 Å": 0.01}, "bader_charges_from_the_first_layer_up_e": [-0.07], "Hirshfeld_moments_from_the_first_layer_up_muB": [0.0], "top_layer's_d_band_centre_within_-10_to_8_eV_of_the_Fermi_level_eV": -4.51, "work_function_eV": 4.8, "atoms_ang": ["Re 0.000 0.000 2.000", "Re 2.752 1.589 4.226", "Re -0.001 0.001 6.490", "Re 2.748 1.590 8.670", "Re -0.004 0.003 10.951", "Re 2.746 1.592 13.118", "Re -0.006 0.004 15.422", "Re 2.746 1.592 17.522", "Ag 4.122 2.386 20.000"]}, "with 2 layers": {"neighbours_beneath_from_the_first_layer_up": ["1 Re at 2.91 Å and 2 Re at 2.92 Å, and straight above Re at a depth of 4.55 Å", "2 Ag at 2.90 Å and 1 Ag at 2.91 Å"], "top_layer's_other_places_over_this_one_eV": {"1 Ag at 2.90 Å, 1 Ag at 2.91 Å and 1 Ag at 2.92 Å, and straight above Re at a depth of 4.89 Å": 0.01}, "bader_charges_from_the_first_layer_up_e": [-0.03, -0.02], "Hirshfeld_moments_from_the_first_layer_up_muB": [0.0, 0.0], "top_layer's_d_band_centre_within_-10_to_8_eV_of_the_Fermi_level_eV": -4.55, "work_function_eV": 4.62, "atoms_ang": ["Re 0.000 0.000 2.000", "Re 2.752 1.589 4.226", "Re 0.001 -0.001 6.491", "Re 2.753 1.587 8.669", "Re 0.002 -0.003 10.952", "Re 2.754 1.585 13.118", "Re 0.004 -0.005 15.431", "Re 2.756 1.582 17.535", "Ag 4.135 2.372 19.982", "Ag 5.514 3.161 22.412"]}, "with 3 layers": {"neighbours_beneath_from_the_first_layer_up": ["3 Re at 2.92 Å, and straight above Re at a depth of 4.55 Å", "1 Ag at 2.89 Å and 2 Ag at 2.90 Å", "2 Ag at 2.92 Å and 1 Ag at 2.93 Å, and straight above Re at a depth of 7.33 Å"], "top_layer's_other_places_over_this_one_eV": {"1 Ag at 2.92 Å and 2 Ag at 2.93 Å, and straight above Ag at a depth of 4.88 Å": 0.0}, "bader_charges_from_the_first_layer_up_e": [-0.05, 0.01, -0.02], "Hirshfeld_moments_from_the_first_layer_up_muB": [0.0, 0.0, 0.0], "top_layer's_d_band_centre_within_-10_to_8_eV_of_the_Fermi_level_eV": -4.56, "work_function_eV": 4.64, "atoms_ang": ["Re 0.000 0.000 2.000", "Re 2.752 1.589 4.226", "Re 0.003 0.000 6.491", "Re 2.756 1.588 8.668", "Re 0.007 0.000 10.954", "Re 2.760 1.588 13.117", "Re 0.011 0.000 15.435", "Re 2.764 1.589 17.537", "Ag 4.147 2.384 19.987", "Ag 5.535 3.178 22.410", "Ag 6.912 3.978 24.863"]}, "with the buried layer": {"top_atoms_ang": ["Re 2.752 1.590 13.202", "Re 0.000 0.002 15.320", "Ag 2.752 1.590 17.755", "Re 5.503 3.178 20.139"]}}, "run_times": ["r²SCAN+rVV10 relaxation of a bulk metal in the DFT code, 2 runs (1 to 2 atoms): 8 to 15 s each on 8 vCPUs (AMD EPYC).", "r²SCAN+rVV10 relaxation of a clean slab (8 atoms): 96 s on 16 vCPUs (AMD EPYC).", "r²SCAN+rVV10 relaxation of whole layers, with the search for lower states, in the DFT code, 8 runs (9 to 11 atoms): 169 to 506 s each on 8 vCPUs (AMD EPYC).", "r²SCAN+rVV10 relaxation of whole layers from a shifted start, with no symmetry, in the DFT code, 4 runs (9 to 11 atoms): 65 to 297 s each on 8 vCPUs (AMD EPYC).", "PBEsol relaxation of a bulk metal in the DFT code, 2 runs (1 to 2 atoms): 8 to 9 s each on 8 vCPUs (AMD EPYC).", "PBEsol relaxation of a clean slab (8 atoms): 9 s on 16 vCPUs (AMD EPYC).", "PBEsol relaxation of whole layers, with the search for lower states, in the DFT code, 4 runs (9 to 11 atoms): 116 to 342 s each on 8 vCPUs (AMD EPYC).", "PBEsol relaxation of whole layers from a shifted start, with no symmetry, in the DFT code, 4 runs (9 to 11 atoms): 44 to 190 s each on 8 vCPUs (AMD EPYC, Intel Xeon).", "rev-vdW-DF2 relaxation of a bulk metal in the DFT code, 2 runs (1 to 2 atoms): 6 to 11 s each on 8 vCPUs (AMD EPYC).", "rev-vdW-DF2 relaxation of a clean slab (8 atoms): 9 s on 16 vCPUs (AMD EPYC).", "rev-vdW-DF2 relaxation of whole layers, with the search for lower states, in the DFT code, 4 runs (9 to 11 atoms): 95 to 332 s each on 8 vCPUs (AMD EPYC).", "rev-vdW-DF2 relaxation of whole layers from a shifted start, with no symmetry, in the DFT code, 4 runs (9 to 11 atoms): 52 to 90 s each on 8 vCPUs (AMD EPYC).", "RPBE relaxation of a bulk metal in the DFT code, 2 runs (1 to 2 atoms): 8 s each on 8 vCPUs (AMD EPYC).", "RPBE relaxation of a clean slab (8 atoms): 6 s on 16 vCPUs (AMD EPYC).", "RPBE relaxation of whole layers, with the search for lower states, in the DFT code, 4 runs (9 to 11 atoms): 120 to 319 s each on 8 vCPUs (AMD EPYC).", "RPBE relaxation of whole layers from a shifted start, with no symmetry, in the DFT code, 4 runs (9 to 11 atoms): 45 to 147 s each on 8 vCPUs (AMD EPYC).", "r²SCAN+rVV10 single point of a clean slab, with the search for lower states, in the DFT code (8 atoms): 92 s on 16 vCPUs (AMD EPYC).", "r²SCAN+rVV10 states of a free atom in the DFT code (1 atoms): 28 s on 8 vCPUs (AMD EPYC).", "PBEsol single point of a clean slab, with the search for lower states, in the DFT code (8 atoms): 35 s on 16 vCPUs (AMD EPYC).", "PBEsol states of a free atom in the DFT code (1 atoms): 9 s on 8 vCPUs (AMD EPYC).", "rev-vdW-DF2 single point of a clean slab, with the search for lower states, in the DFT code (8 atoms): 41 s on 16 vCPUs (AMD EPYC).", "rev-vdW-DF2 states of a free atom in the DFT code (1 atoms): 23 s on 8 vCPUs (AMD EPYC).", "RPBE single point of a clean slab, with the search for lower states, in the DFT code (8 atoms): 48 s on 16 vCPUs (AMD EPYC).", "RPBE states of a free atom in the DFT code (1 atoms): 10 s on 8 vCPUs (AMD EPYC)."]}